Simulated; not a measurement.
{"material": "R-3m B₁₃C₂(0001) on R-3m Ba₃P₂O₈(0001)", "family": "metals on semiconductors and insulators", "design": {"substrate": "Ba3P2O8", "film": "B13C2", "fit": 1}, "method": "One abrupt interface between two stoichiometric slabs in vacuum, at 0 K, with the film strained to the substrate. Indices are on the axes of each space group's standard setting. Each crystal was relaxed beforehand in r²SCAN+rVV10 in VASP. The learned potential PET-MAD ranked its faces and endings, and with D3 chose the arrangement, and but for magnetic metals and some other magnets set the film's thinning and inner displacements and each slab's far face, which DFT holds as they are. r²SCAN+rVV10 in our DFT code (PAW, 480 eV, dipole correction) relaxed up to 6 Å on each side of the interface, and the same atoms of each slab alone, for up to three pairs of endings. The values are those of the pair with the highest work of separation less the cost of its two cuts, which is the potential's less what the bare slabs gain in DFT. Band edges are those of the unstrained bulk crystals in HSE06, plus any spin–orbit shift from r²SCAN in VASP, lined up by the atoms' potentials in each slab's middle, and followed to the interface along any field there.", "check_against_measurements": {"summary": "The barriers were compared with published measurements on 249 pairs, whatever face was measured and with a pair's two barriers related by its measured gap, and were 0.45 eV off for electrons and 0.53 for holes (root mean square), with the largest misses on wide gaps. Their differences between two substrates under one metal beat predicting none, though for electrons only narrowly without the gaps of over 5 eV, but those between two metals on one substrate didn't: they were 0.44 eV off against 0.38, though 70% of those measured at 0.2 eV or more had the right sign. The works were compared with those of 62 pairs, mostly from liquid drops on ceramics or glass and then raised by 28% (the median by which the solid metals' calculated surface energies exceed their liquids' measured surface tensions), and were 0.76 J/m² too high on average, most of all on nitrides, SiC and diamond, and their differences were worse than predicting none (1.04 against 0.54 J/m²). The dipole is unchecked. Where two metals' barriers were calculated to differ by 0.65 eV or more, the measured difference was typically a third of that, so a ranking of metals is the calculation's, and may not hold in real contacts. The 25 electron barriers that were calculated at 0.6 eV or less, with 1.5 eV or more for holes, were 0.5 eV too low on average. About a fifth of the library was added after this comparison: most of its magnets, ordered alloys and semimetals, every crystal of over 24 atoms, and those with Pr, Nd or a noble gas. Eleven electron barriers with those metals, seven of them Cr's, were then 0.77 eV off, or 0.43 without Cr on BN, which was 2.2 eV too low. Three more were stopped unfinished.", "properties": {"electron barrier": {"bar": "missed, with an error in a change of substrate of 0.63 eV, against a bar of 0.40 and 1.31 for predicting no change", "least_change_taken_as_resolved": "0.65 eV"}, "hole barrier": {"bar": "missed, with an error in a change of substrate of 0.80 eV, against a bar of 0.40 and 1.71 for predicting no change", "least_change_taken_as_resolved": "0.8 eV"}}, "failed": {"a barrier's change between two metals on one substrate": "an error of 0.44 eV, against a bar of 0.40 and 0.38 for predicting no change", "work of separation": "an error in a change of 1.04 J/m², against a bar of 0.45 and 0.54 for predicting no change"}}, "known_limit": "Against measurements of liquid metals on crystals with a gap, this method's works of separation did worse than predicting no change. They are those of ideal, clean faces, and can be many times the measured ones, above all on diamond, SiC and nitrides. Our DFT code often warns that a k-mesh, which is shifted off Γ, lacks the crystal's symmetry. For 107 bulk crystals with that warning, the HSE06 gaps were within 0.1 eV of VASP's. Its effect on the slabs is untested.", "warnings": ["Nothing tests how far the two crystals would react in time, or whether this interface could be grown. Other faces, endings or oxygen contents can give very different values."], "substrate": {"formula": "Ba3P2O8", "space_group": "R-3m", "lattice_lengths_A": [5.575, 5.575, 20.902], "face": "(0001)", "cells_in_the_ending": 1, "outer_planes_before_relaxing": "Ba, O₃ at 0.5 Å, P at 1.1 Å, BaO₂ at 2.6 Å", "on_the_relaxed_bare_face": "each element's outermost atom lies at a depth of 0.0 Å for Ba, 0.4 Å for O and 0.9 Å for P", "hse06_gap_eV": 7.06, "r2scan_rvv10_gap_without_spin_orbit_coupling_eV": 5.98, "spin_orbit_coupling_included": true, "bare_ionisation_energy_eV": 5.31, "bare_electron_affinity_eV": -1.75}, "film": {"formula": "B13C2", "space_group": "R-3m", "lattice_lengths_A": [5.644, 5.644, 12.078], "face": "(0001)", "cells_in_the_ending": 1, "outer_planes_before_relaxing": "B, B₃ at 0.6 Å, B₃C at 1.6 Å, B₃C at 2.4 Å", "on_the_relaxed_bare_face": "each element's outermost atom lies at a depth of 0.0 Å for B and 1.0 Å for C", "note": "The lattice lengths are the unstrained crystal's, and the bare levels the strained film's.", "bare_work_function_eV": 5.32}, "fit": "1 cell of B₁₃C₂(0001) on 1 of Ba₃P₂O₈(0001), with [1-210] along [1-210], in 26.9 Å² and 84 atoms; the film is strained by −1.2% and −1.2% in the plane and +0.7% along its normal", "values": {"electron_barrier_eV": 3.45, "hole_barrier_eV": 3.61, "work_of_separation_J_per_m2": 0.97, "shortest_distance_across_A": 1.53, "interface_dipole_eV": 3.62}, "standard_errors": {"electron_barrier_eV": 0.03, "hole_barrier_eV": 0.03, "interface_dipole_eV": 0.01, "shortest_distance_across_A": 0.02}, "definitions": {"electron_barrier_eV": "The substrate's conduction edge less the Fermi level.", "hole_barrier_eV": "The Fermi level less the substrate's valence edge.", "work_of_separation_J_per_m2": "The energy to part the interface into two relaxed slabs, with the film still strained.", "shortest_distance_across_A": "The shortest distance between an atom of the substrate and one of the film.", "interface_dipole_eV": "How far joining raises the film's levels against the substrate's, from where a common vacuum level puts them.", "standard_errors": "Rough allowances for tied endings, a field in a slab, charge in r²SCAN's bands or a semimetal's gap on the k-mesh. They aren't statistical, and leave out the method's own error."}, "search": ["the learned potential PET-MAD, with D3's dispersion, relaxed 48 placings of 3 pairs of endings, and has a work of separation of 1.20 J/m² for this one", "Ba₃P₂O₈ ends, before relaxing and in one cell of its face, in Ba, O₃ at 0.5 Å, P at 1.1 Å, BaO₂ at 2.6 Å", "B₁₃C₂ ends, before relaxing and in one cell of its face, in B, B₃ at 0.6 Å, B₃C at 1.6 Å, B₃C at 2.4 Å"], "other_endings": ["in the same DFT with B₁₃C₂ ending in B₃, B at 0.6 Å, B₃ at 1.3 Å, B₃C at 2.3 Å, which ranks 0.00 J/m² behind: electron barrier 3.38 eV, hole barrier 3.68 eV, dipole +3.63 eV and work of separation 0.96 J/m², with a bare work function of 5.27 eV for B₁₃C₂ and B–O nearest across (its joined cell's furthest atom, of B, moved 1.31 Å; less sure, for a rearranged joined cell)", "in the same DFT with B₁₃C₂ ending in B₃, B₃C at 1.0 Å, B₃C at 1.7 Å, B₃ at 2.7 Å, which ranks 0.53 J/m² behind: electron barrier 0.52 eV, hole barrier 6.53 eV, dipole +6.21 eV and work of separation 0.46 J/m², with a bare work function of 4.98 eV for B₁₃C₂ and B–O nearest across (its joined cell's furthest atom, of O, moved 1.15 Å; less sure, for a field in a slab)", "another pair of endings ties with the first, in this ranking or in the potential's alone, so its values could have come first"], "bonding": "shortest distance across 1.53 Å (B–O, the film's atom first); contacts within 1.17 times their covalent radii and 0.7 Å of both atoms' shortest: B–O 3.7 per nm² at 1.53 Å, B–Ba 11.1 per nm² at 3.07–3.12 Å", "structure": {"cell_A": [[5.575, 0.0, 0.0], [-2.788, 4.828, 0.0], [0.0, 0.0, 46.08]], "symbols": "Ba O O O P O Ba O P O O O Ba Ba O O O P O Ba O P O O O Ba Ba O O O P O Ba O P O O O Ba B B B C B B B B B B C B B B B B B B C B B B B B B C B B B B B B B C B B B B B B C B B B B", "substrate_atoms": 39, "positions_from_the_learned_potential_A": [[-2.79, 4.83, 7.09], [4.04, 2.33, 7.52], [1.53, 2.34, 7.52], [2.78, 0.16, 7.52], [2.79, 1.61, 8.06], [2.78, 1.6, 9.6], [0.0, 3.22, 9.56], [2.79, 4.83, 9.61], [0.0, 0.0, 11.15], [1.53, 4.1, 11.68], [-1.53, 4.1, 11.68], [0.0, 1.45, 11.68], [2.79, 1.61, 12.22], [-0.0, 3.22, 13.94], [1.26, 0.73, 14.48], [4.32, 0.73, 14.48], [2.79, 3.37, 14.48], [-2.79, 4.83, 15.01], [0.0, 0.0, 16.55], [2.79, 1.61, 16.56], [-0.0, 3.22, 16.58], [-0.0, 3.22, 18.11], [-1.26, 2.49, 18.64], [1.26, 2.49, 18.64], [0.0, 4.67, 18.64], [0.0, 0.0, 19.18], [2.79, 1.61, 20.91], [1.26, 3.94, 21.42], [-1.26, 3.94, 21.42], [-0.0, 1.75, 21.55], [-0.0, 3.24, 21.98], [0.0, 3.38, 23.51], [2.78, 4.71, 23.55], [2.79, 1.95, 23.7], [2.79, 1.49, 25.15], [1.52, 0.73, 25.52], [4.05, 0.74, 25.53], [2.79, 2.82, 26.06], [0.0, 3.15, 26.17], [0.81, 3.96, 38.99], [-0.82, 3.95, 38.98], [-0.01, 2.54, 38.99], [2.78, 1.87, 38.18], [-1.48, 2.63, 38.07], [1.46, 2.63, 38.07], [2.78, 0.35, 38.07], [1.45, 4.33, 37.44], [-1.47, 4.33, 37.43], [-0.01, 1.8, 37.44], [-0.01, 0.27, 37.1], [-0.92, 2.96, 36.38], [0.91, 2.95, 36.38], [-0.0, 4.53, 36.38], [-0.03, 0.28, 35.66], [3.69, 2.4, 35.05], [1.88, 2.39, 35.05], [2.79, 0.82, 35.04], [-0.0, 0.26, 34.24], [1.36, 1.04, 33.96], [4.22, 1.05, 33.96], [2.78, 3.53, 33.96], [-1.36, 2.7, 33.35], [1.35, 2.69, 33.35], [2.79, 0.22, 33.35], [-0.0, 3.48, 33.07], [1.88, 1.36, 32.25], [3.69, 1.36, 32.25], [2.78, 2.91, 32.31], [-0.01, 3.35, 31.65], [0.93, 0.75, 30.91], [4.65, 0.75, 30.91], [2.79, 4.06, 31.03], [-0.0, 3.36, 30.21], [1.32, 4.18, 29.96], [-1.33, 4.18, 29.95], [-0.0, 1.83, 29.79], [1.51, 0.99, 29.13], [4.06, 0.99, 29.14], [2.78, 3.28, 29.51], [2.78, 1.87, 28.77], [1.93, 4.34, 28.31], [-1.94, 4.34, 28.3], [-0.0, 0.94, 28.35], [2.79, 2.99, 27.56]], "relaxed_positions_A": [[-2.79, 4.83, 7.09], [4.04, 2.33, 7.52], [1.53, 2.34, 7.52], [2.78, 0.16, 7.52], [2.79, 1.61, 8.06], [2.78, 1.6, 9.6], [0.0, 3.22, 9.56], [2.79, 4.83, 9.61], [0.0, 0.0, 11.15], [1.53, 4.1, 11.68], [-1.53, 4.1, 11.68], [0.0, 1.45, 11.68], [2.79, 1.61, 12.22], [0.0, 3.22, 13.94], [1.26, 0.73, 14.48], [4.32, 0.73, 14.48], [2.79, 3.37, 14.48], [-2.79, 4.83, 15.01], [0.0, 0.0, 16.55], [2.79, 1.61, 16.56], [0.0, 3.22, 16.58], [0.0, 3.22, 18.11], [-1.26, 2.49, 18.64], [1.26, 2.49, 18.64], [0.0, 4.67, 18.64], [0.0, 0.0, 19.18], [2.79, 1.61, 20.91], [1.26, 3.94, 21.39], [-1.26, 3.94, 21.39], [-0.0, 1.76, 21.53], [0.0, 3.25, 21.97], [0.0, 3.38, 23.5], [2.79, 4.71, 23.55], [2.79, 1.95, 23.64], [2.79, 1.5, 25.11], [1.52, 0.75, 25.49], [4.05, 0.75, 25.49], [2.79, 2.85, 26.0], [-0.0, 3.18, 26.18], [0.81, 3.87, 38.92], [-0.82, 3.87, 38.91], [-0.01, 2.46, 38.92], [2.78, 1.79, 38.11], [-1.48, 2.55, 38.0], [1.46, 2.55, 38.01], [2.78, 0.27, 38.0], [1.45, 4.24, 37.38], [-1.47, 4.24, 37.36], [-0.01, 1.71, 37.38], [-0.01, 0.18, 37.03], [-0.92, 2.87, 36.31], [0.91, 2.87, 36.32], [-0.0, 4.45, 36.31], [-0.02, 0.19, 35.59], [3.69, 2.31, 34.98], [1.88, 2.31, 34.98], [2.79, 0.74, 34.98], [-0.0, 0.18, 34.18], [1.36, 0.95, 33.89], [4.22, 0.96, 33.89], [2.78, 3.44, 33.89], [-1.36, 2.62, 33.29], [1.35, 2.61, 33.29], [2.79, 0.13, 33.29], [-0.0, 3.4, 33.0], [1.89, 1.27, 32.21], [3.68, 1.27, 32.21], [2.78, 2.82, 32.22], [-0.0, 3.34, 31.58], [0.92, 0.7, 30.86], [4.66, 0.7, 30.86], [2.79, 4.0, 30.96], [-0.0, 3.34, 30.14], [1.31, 4.15, 29.87], [-1.32, 4.15, 29.87], [-0.0, 1.8, 29.78], [1.5, 0.98, 29.1], [4.07, 0.98, 29.1], [2.79, 3.24, 29.44], [2.79, 1.83, 28.71], [1.94, 4.35, 28.24], [-1.95, 4.35, 28.24], [-0.0, 0.92, 28.33], [2.79, 2.94, 27.53]], "largest_force_eV_per_A": 0.027}, "run_times": ["structure search with the learned potential PET-MAD and D3 (84 atoms): 303 s on 16 vCPUs (AMD EPYC).", "r²SCAN+rVV10 potentials and edges of a bulk crystal in our DFT code (13 atoms): 5 s on 16 vCPUs (AMD EPYC).", "HSE06 band edges of a bulk crystal in our DFT code (13 atoms): 21 s on 16 vCPUs (Intel Xeon).", "r²SCAN+rVV10 relaxation of a slab in our DFT code (84 atoms): 1,300 s on 16 vCPUs (AMD EPYC).", "r²SCAN+rVV10 single point of a slab in our DFT code (84 atoms): 885 s on 16 vCPUs (AMD EPYC).", "r²SCAN+rVV10 relaxation of a slab in our DFT code, 6 runs (39 to 84 atoms): 37 to 259 s each on 16 vCPUs (AMD EPYC, Intel Xeon).", "r²SCAN+rVV10 single point of a slab in our DFT code, 6 runs (39 to 84 atoms): 32 to 280 s each on 16 vCPUs (AMD EPYC, Intel Xeon)."]}